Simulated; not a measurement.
{"material": "amorphous Si₄₉Al₄₅Ti₆ oxynitride with 36% N", "family": "silicate, aluminate and oxynitride glasses", "design": {"Al": 45, "Mg": 0, "Sr": 0, "La": 0, "Y": 0, "Sc": 0, "Ta": 0, "Ti": 6, "nitrogen": 36}, "nominal_atomic_percent": {"Si": 19.57, "Al": 17.97, "Ti": 2.4, "O": 38.44, "N": 21.62}, "method": "One small cell of this glass, which a learned potential quenched from the melt. r²SCAN in the DFT code relaxed the atoms without spin, in a cell whose volume the potential had set, and HSE06 was run on the result. A gap lies between a cell's highest filled and lowest empty levels at Γ, so tail and defect states count. The formation energy is from the elements' crystals and O₂ and N₂ molecules, with no correction. The quench is many orders of magnitude faster than any real melt's, and the glass has no hydrogen or pores, so a deposited film may be denser or lighter. This composition may crystallise, unmix or lose nitrogen when it is really melted.", "check_against_measurements": "None of these values has been checked against measurements.", "atoms_in_the_cell": {"Al": 15, "N": 17, "O": 31, "Si": 15, "Ti": 2}, "shows_crystalline_order": false, "formation_energy_ev_per_atom": -2.306, "r2scan_gap_ev": 2.574, "hse06_gap_ev": 3.644, "relaxation": {"converged": true, "steps": 5, "energy_change_ev": -0.14, "largest_force_left_ev_per_angstrom": 0.041}, "structure_from_the_learned_potential": {"cubic_cell_side_angstrom": 9.859, "positions_angstrom": {"Al": [[8.878, 6.206, 6.528], [1.252, 8.676, 6.858], [8.957, 1.044, 2.318], [8.534, 4.318, 1.848], [5.813, 6.159, 1.348], [3.895, 0.218, 7.707], [2.881, 3.166, 8.096], [1.978, 5.476, 6.503], [5.165, 3.145, 5.755], [1.639, 4.908, 0.095], [8.29, 1.86, 9.67], [3.067, 0.817, 0.338], [0.217, 9.065, 9.742], [2.139, 2.725, 5.394], [8.676, 3.657, 4.503]], "N": [[5.281, 6.427, 9.369], [3.705, 5.709, 7.065], [1.472, 6.804, 3.557], [2.978, 9.184, 3.201], [1.364, 4.235, 7.815], [0.553, 2.13, 6.166], [8.022, 6.218, 8.183], [2.21, 4.461, 1.91], [0.564, 9.364, 5.001], [1.97, 9.205, 0.523], [6.765, 1.277, 8.848], [2.787, 1.49, 4.33], [5.11, 4.52, 2.022], [0.837, 6.906, 6.332], [5.351, 4.829, 5.01], [4.416, 9.514, 9.458], [3.528, 4.135, 9.524]], "O": [[2.924, 8.922, 6.957], [9.433, 7.516, 0.366], [8.763, 1.901, 4.205], [8.972, 2.86, 8.457], [2.504, 6.448, 9.361], [8.024, 0.564, 6.373], [9.034, 4.398, 6.122], [8.168, 9.487, 3.022], [0.792, 0.968, 2.663], [5.623, 9.668, 3.759], [6.813, 8.495, 8.836], [5.279, 2.575, 3.997], [7.544, 5.575, 0.977], [0.2, 9.263, 8.031], [6.361, 7.502, 2.325], [6.312, 0.085, 1.323], [9.75, 4.965, 0.418], [2.882, 1.51, 8.578], [3.985, 7.069, 4.68], [8.366, 2.617, 1.454], [9.753, 4.472, 3.257], [3.773, 7.048, 1.921], [9.118, 0.504, 0.551], [6.663, 2.796, 6.529], [3.56, 2.945, 6.484], [3.712, 2.041, 1.527], [5.274, 0.669, 6.747], [8.684, 6.938, 4.893], [7.394, 4.184, 3.387], [5.939, 7.02, 6.682], [1.94, 4.468, 4.856]], "Si": [[1.708, 0.285, 3.767], [0.337, 7.517, 4.729], [9.328, 0.95, 5.484], [6.735, 1.29, 7.141], [4.792, 6.194, 5.811], [5.751, 4.133, 3.532], [6.486, 7.021, 8.233], [3.908, 5.676, 8.742], [8.7, 6.188, 9.764], [6.116, 9.765, 9.581], [9.856, 3.345, 7.252], [3.11, 7.525, 3.376], [3.704, 3.771, 1.4], [6.683, 9.027, 2.665], [1.453, 5.051, 3.311]], "Ti": [[4.256, 0.936, 3.345], [3.287, 8.014, 0.36]]}}, "structure_relaxed_by_dft": {"cubic_cell_side_angstrom": 9.859, "positions_angstrom": {"Al": [[8.866, 6.218, 6.511], [1.259, 8.668, 6.884], [8.959, 1.027, 2.322], [8.524, 4.321, 1.838], [5.785, 6.177, 1.339], [3.903, 0.195, 7.707], [2.877, 3.155, 8.096], [1.974, 5.503, 6.506], [5.17, 3.15, 5.751], [1.641, 4.929, 0.095], [8.294, 1.852, 9.665], [3.089, 0.822, 0.336], [0.187, 9.053, 9.737], [2.145, 2.74, 5.405], [8.675, 3.652, 4.503]], "N": [[5.283, 6.42, 9.347], [3.708, 5.718, 7.051], [1.47, 6.825, 3.555], [3.002, 9.209, 3.222], [1.362, 4.235, 7.799], [0.555, 2.126, 6.17], [8.028, 6.225, 8.175], [2.218, 4.49, 1.905], [0.575, 9.357, 5.013], [1.961, 9.209, 0.5], [6.776, 1.261, 8.854], [2.775, 1.497, 4.349], [5.098, 4.535, 2.024], [0.817, 6.911, 6.331], [5.379, 4.845, 5.021], [4.424, 9.524, 9.478], [3.504, 4.142, 9.52]], "O": [[2.928, 8.878, 7.006], [9.415, 7.504, 0.374], [8.751, 1.891, 4.214], [8.979, 2.86, 8.454], [2.491, 6.452, 9.337], [8.034, 0.563, 6.387], [9.026, 4.399, 6.119], [8.187, 9.457, 3.032], [0.799, 0.948, 2.671], [5.629, 9.63, 3.771], [6.826, 8.478, 8.867], [5.26, 2.585, 3.993], [7.538, 5.574, 0.968], [0.201, 9.258, 8.039], [6.381, 7.476, 2.339], [6.333, 0.063, 1.346], [9.749, 4.959, 0.398], [2.862, 1.501, 8.575], [3.989, 7.069, 4.658], [8.379, 2.615, 1.449], [9.754, 4.48, 3.248], [3.763, 7.094, 1.901], [9.106, 0.491, 0.559], [6.66, 2.783, 6.533], [3.568, 2.959, 6.489], [3.702, 2.059, 1.525], [5.283, 0.64, 6.757], [8.669, 6.949, 4.868], [7.389, 4.173, 3.384], [5.949, 7.048, 6.672], [1.941, 4.488, 4.849]], "Si": [[1.715, 0.291, 3.79], [0.325, 7.522, 4.732], [9.326, 0.938, 5.489], [6.735, 1.278, 7.148], [4.802, 6.216, 5.807], [5.738, 4.13, 3.531], [6.491, 7.026, 8.225], [3.907, 5.679, 8.726], [8.695, 6.179, 9.761], [6.12, 9.753, 9.606], [9.856, 3.342, 7.242], [3.119, 7.537, 3.357], [3.706, 3.778, 1.39], [6.694, 9.007, 2.682], [1.451, 5.075, 3.311]], "Ti": [[4.27, 0.902, 3.356], [3.265, 8.04, 0.302]]}}, "run_times": ["a learned potential's quench at 7 K/ps in LAMMPS, 4 melts to a run, 4 runs (398 to 401 atoms): 5,372 to 5,714 s each on 4 vCPUs (AMD EPYC).", "a learned potential's quench of 6 small cells in LAMMPS (80 atoms): 201 s on 4 vCPUs (AMD EPYC).", "r²SCAN relaxation, 6 runs (78 to 80 atoms): 27 to 66 s each on 16 vCPUs (Intel Xeon).", "r²SCAN single point, 6 runs (78 to 80 atoms): 7 to 15 s each on 16 vCPUs (AMD EPYC, Intel Xeon).", "HSE06 single point, 6 runs (78 to 80 atoms): 14 to 33 s each on 16 vCPUs (Intel Xeon)."]}